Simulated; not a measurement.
{"series": "Selective deposition: Hf(OtBu)₄ [tetrakis(tert-butoxo)hafnium] on a layer of Hacac [acetylacetone (enol)] on each surface", "what_changes": "the surface", "about": "These values are gathered from the members' own records, and the series may have further members that aren't given here. A pair of members is compared in the methods that have both. The methods disagree on it if two put it in opposite orders, each by more than any stated margin, and it's otherwise too close to tell if one is within that margin. Signs are counted likewise. A percentage is null where the mean size is within the margin. Agreement between methods doesn't show that they're right.", "quantities": [{"quantity": "the whole precursor's adsorption energy on the full layer, in eV", "methods_and_checks": ["Plane-wave PAW DFT on slabs in the DFT code. Learned potentials proposed the structures, r²SCAN+rVV10 converged them, and any other method is a single point on those. Energies have no zero-point terms. Each member has the fastest of its searched reactions, by transition-state theory at 250 °C and 10 Pa, so the sort can change along the series. A product can fall back until its by-product leaves, or until a further step uses it up, which is assumed to take a second. An H atom that splits off an arriving molecule on a metal is assumed not to return. The layer is one packing in a small periodic cell, on an ideal slab, and a missing molecule repeats in every cell. A real layer has a range of gaps, and boundaries and dirt, and can spread aside to make room. A co-reactant can also change it, as by hydrolysing a silane's remaining ligands. So these numbers don't say whether a real film grows. No barrier in a layer has been checked against a measurement. Forty cases on layers were searched again, from another seed and with twice the effort. In r²SCAN+rVV10, 76 bound states moved by 0.06 eV on average (5% of the binding), and three were lower by 0.2 to 0.9 eV. 126 reactions' tops moved by 0.15 eV (13% of their mean distance from the gas's level): 12 were lower by 0.2 to 1.3 eV, and 14 higher by 0.2 to 1.0. So the fastest rate at 250 °C moved over a hundredfold on 17 of 75 faces. Both searches share their potentials and their rules for sites, and can miss the same path. These are calculated steps on ideal slabs, and no forecast of whether or where a film grows, even where the methods agree. A rule that we built on such steps called 22 of 50 published cases of selective deposition rightly (44%), where always saying “no selectivity” gets 25."], "members": [{"member": "amorphous HfO₂ with 6.7 OH per nm²", "r²SCAN+rVV10": -1.02, "rev-vdW-DF2": -0.9, "optB88-vdW": -1.46, "HSE06-D3(BJ)": -1.08, "ωB97M-V": -1.19}, {"member": "amorphous Si₃N₄ with 4.3 NH₂ and 4.3 NH per nm²", "r²SCAN+rVV10": -1.01, "rev-vdW-DF2": -0.89, "optB88-vdW": -1.4, "HSE06-D3(BJ)": -1.0, "ωB97M-V": -1.16}, {"member": "bare Cu(111)", "r²SCAN+rVV10": -0.76, "rev-vdW-DF2": -0.52, "optB88-vdW": -1.08}, {"member": "bare Ru(0001)", "r²SCAN+rVV10": -1.21, "rev-vdW-DF2": -0.99, "optB88-vdW": -1.49}, {"member": "bare W(110)", "r²SCAN+rVV10": -0.88, "rev-vdW-DF2": -0.71, "optB88-vdW": -1.13}], "agreement": {"margin": 0.1, "all methods": {"on_each_member's_sign": {"agree": 5, "disagree": 0}, "on_each_pair's_order": {"agree": 6, "disagree": 0, "too_close_to_tell": 4}}, "rev-vdW-DF2 against r²SCAN+rVV10": {"on_each_member's_sign": {"agree": 5, "disagree": 0}, "on_each_pair's_order": {"agree": 7, "disagree": 0, "too_close_to_tell": 3}, "mean_difference": 0.174, "mean_absolute_difference_as_percent_of_the_mean_size": 17.8, "mean_absolute_difference_in_changes_between_members_as_percent_of_their_mean_size": 32.7}, "optB88-vdW against r²SCAN+rVV10": {"on_each_member's_sign": {"agree": 5, "disagree": 0}, "on_each_pair's_order": {"agree": 6, "disagree": 0, "too_close_to_tell": 4}, "mean_difference": -0.336, "mean_absolute_difference_as_percent_of_the_mean_size": 34.4, "mean_absolute_difference_in_changes_between_members_as_percent_of_their_mean_size": 47.1}, "HSE06-D3(BJ) against r²SCAN+rVV10": {"on_each_member's_sign": {"agree": 2, "disagree": 0}, "on_each_pair's_order": {"agree": 0, "disagree": 0, "too_close_to_tell": 1}, "mean_difference": -0.025, "mean_absolute_difference_as_percent_of_the_mean_size": 3.4, "mean_absolute_difference_in_changes_between_members_as_percent_of_their_mean_size": null}, "ωB97M-V against r²SCAN+rVV10": {"on_each_member's_sign": {"agree": 2, "disagree": 0}, "on_each_pair's_order": {"agree": 0, "disagree": 0, "too_close_to_tell": 1}, "mean_difference": -0.16, "mean_absolute_difference_as_percent_of_the_mean_size": 15.8, "mean_absolute_difference_in_changes_between_members_as_percent_of_their_mean_size": null}}}, {"quantity": "the energy of the fastest reaction's top on the full layer, from the reactants, in eV"}, {"quantity": "the whole precursor's adsorption energy on the layer with one molecule missing, in eV", "methods_and_checks": ["Plane-wave PAW DFT on slabs in the DFT code. Learned potentials proposed the structures, r²SCAN+rVV10 converged them, and any other method is a single point on those. Energies have no zero-point terms. Each member has the fastest of its searched reactions, by transition-state theory at 250 °C and 10 Pa, so the sort can change along the series. A product can fall back until its by-product leaves, or until a further step uses it up, which is assumed to take a second. An H atom that splits off an arriving molecule on a metal is assumed not to return. The layer is one packing in a small periodic cell, on an ideal slab, and a missing molecule repeats in every cell. A real layer has a range of gaps, and boundaries and dirt, and can spread aside to make room. A co-reactant can also change it, as by hydrolysing a silane's remaining ligands. So these numbers don't say whether a real film grows. No barrier in a layer has been checked against a measurement. Forty cases on layers were searched again, from another seed and with twice the effort. In r²SCAN+rVV10, 76 bound states moved by 0.06 eV on average (5% of the binding), and three were lower by 0.2 to 0.9 eV. 126 reactions' tops moved by 0.15 eV (13% of their mean distance from the gas's level): 12 were lower by 0.2 to 1.3 eV, and 14 higher by 0.2 to 1.0. So the fastest rate at 250 °C moved over a hundredfold on 17 of 75 faces. Both searches share their potentials and their rules for sites, and can miss the same path. These are calculated steps on ideal slabs, and no forecast of whether or where a film grows, even where the methods agree. A rule that we built on such steps called 22 of 50 published cases of selective deposition rightly (44%), where always saying “no selectivity” gets 25."], "members": [{"member": "amorphous HfO₂ with 6.7 OH per nm²", "r²SCAN+rVV10": -0.92, "rev-vdW-DF2": -0.76, "optB88-vdW": -1.29, "HSE06-D3(BJ)": -0.97, "ωB97M-V": -1.06}, {"member": "amorphous Si₃N₄ with 4.3 NH₂ and 4.3 NH per nm²", "r²SCAN+rVV10": -1.44, "rev-vdW-DF2": -1.2, "optB88-vdW": -1.73, "HSE06-D3(BJ)": -1.32, "ωB97M-V": -1.55}, {"member": "bare Cu(111)", "r²SCAN+rVV10": -1.06, "rev-vdW-DF2": -0.89, "optB88-vdW": -1.35}, {"member": "bare Ru(0001)", "r²SCAN+rVV10": -1.29, "rev-vdW-DF2": -1.05, "optB88-vdW": -1.53}, {"member": "bare W(110)", "r²SCAN+rVV10": -1.08, "rev-vdW-DF2": -0.88, "optB88-vdW": -1.3}], "agreement": {"margin": 0.1, "all methods": {"on_each_member's_sign": {"agree": 5, "disagree": 0}, "on_each_pair's_order": {"agree": 7, "disagree": 0, "too_close_to_tell": 3}}, "rev-vdW-DF2 against r²SCAN+rVV10": {"on_each_member's_sign": {"agree": 5, "disagree": 0}, "on_each_pair's_order": {"agree": 9, "disagree": 0, "too_close_to_tell": 1}, "mean_difference": 0.202, "mean_absolute_difference_as_percent_of_the_mean_size": 17.4, "mean_absolute_difference_in_changes_between_members_as_percent_of_their_mean_size": 18.1}, "optB88-vdW against r²SCAN+rVV10": {"on_each_member's_sign": {"agree": 5, "disagree": 0}, "on_each_pair's_order": {"agree": 7, "disagree": 0, "too_close_to_tell": 3}, "mean_difference": -0.282, "mean_absolute_difference_as_percent_of_the_mean_size": 24.4, "mean_absolute_difference_in_changes_between_members_as_percent_of_their_mean_size": 27.6}, "HSE06-D3(BJ) against r²SCAN+rVV10": {"on_each_member's_sign": {"agree": 2, "disagree": 0}, "on_each_pair's_order": {"agree": 1, "disagree": 0}, "mean_difference": 0.035, "mean_absolute_difference_as_percent_of_the_mean_size": 7.2, "mean_absolute_difference_in_changes_between_members_as_percent_of_their_mean_size": 32.7}, "ωB97M-V against r²SCAN+rVV10": {"on_each_member's_sign": {"agree": 2, "disagree": 0}, "on_each_pair's_order": {"agree": 1, "disagree": 0}, "mean_difference": -0.125, "mean_absolute_difference_as_percent_of_the_mean_size": 10.6, "mean_absolute_difference_in_changes_between_members_as_percent_of_their_mean_size": 5.8}}}, {"quantity": "the energy of the fastest reaction's top on the layer with one molecule missing, from the reactants, in eV"}]}